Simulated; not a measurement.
{"title": "Ordered monolayers of R–COOH (R = dodecyl) on bare Cu(111)", "method": "Plane-wave PAW DFT in VASP 6.6.1, at 0 K with no vibrations. rev-vdW-DF2 relaxed the structures, and r²SCAN+rVV10, optB88-vdW and BEEF-vdW are single points on those. The three vdW-DFs use VASP's recommended PAW datasets at 500 eV, and r²SCAN+rVV10 harder ones at 600 eV. The single points have real-space projectors, a dipole correction and on a metal a finer mesh of k-points than the relaxations. Smearing is Gaussian, of 0.15 eV on a metal and otherwise 0.03, and energies are extrapolated to none. At each density, rigid molecules with extended chains were packed from random starts, the learned potential PET-MAD-S with D3 relaxed and varied the best of those, and DFT relaxed the lowest few. The free molecule is the lowest of up to four conformers, with its chain extended.", "known_errors": "This kind of calculation missed our marks against measured monolayers, each of which was compared at its measured density, or else at the one with the lowest energy per molecule. For 33 layers the change of work function was off by 0.5 to 0.6 eV (69 to 87%, by the functional), mostly too negative, which is about as poor as guessing one value. Only 8 of those were measured from a clean face, and there rev-vdW-DF2 was off by 0.4 eV (56%). The tilts of 22 were off by 23° (109%), mostly too large. The thicknesses of 13 were off by 18%, and the densities of 18 by 19%, both mostly too small. The energies are unchecked. A second, harder search of 55 random layers found a packing over 0.1 eV lower for 3 of them, by up to 0.3 eV (16%). It moved their changes of work function, which depend strongly on the packing, by about 0.14 eV (12%) on average, and by up to 1.6 eV. Finer k-points moved 16 layers' energies by at most 0.02 eV (0.3% on average). The layer is a perfect crystal with at most three molecules in its cell, on a flat face. So small a cell can space the heads unevenly, which overstates a layer's crowding. A real layer has disordered chains, domains and pinholes, and may rebuild the face, as thiolates do on Cu, Ag and Au by binding adatoms. The search started from the stated form of the head, with acidic protons free to move, so another form may be lower. No barrier to forming the layer, or to its falling apart, was calculated. The energies leave out the entropy that a gas loses on binding, and any solvent, so they don't by themselves say which density forms. ", "face": {"name": "bare Cu(111)", "made": "The slab was cut from the bulk crystal, with 4 atomic layers. The lowest 2 are held at the bulk's places. It keeps the lattice constants of r²SCAN+rVV10, and was relaxed again in each layer's own cell."}, "molecule": {"formula": "C₁₃H₂₆O₂", "smiles": "OC(=O)CCCCCCCCCCCC", "R": "dodecyl"}, "equation": "R–COOH → RCOO* + ½ H₂", "notation": "* marks what is on the face, and a negative energy is downhill from the clean face and the gas. A tilt is from the face's normal, and the thickness runs from the clean face's highest atom to each molecule's highest, both other than H, and is averaged over the cell's molecules. The change of work function is that of the vacuum level over the face, against that under the slab.", "layers": [{"molecules_per_nm²": 5.21, "area_per_molecule_Å²": 19.2, "molecules_in_the_cell": 2, "k_points": "5×10", "energy_of_the_equation_per_molecule_eV": {"rev-vdW-DF2": -1.55, "r²SCAN+rVV10": -1.78, "optB88-vdW": -2.08, "BEEF-vdW": -1.1}, "energy_per_area_in_rev-vdW-DF2_eV_per_nm²": -8.0, "change_of_work_function_eV": {"rev-vdW-DF2": -1.05, "r²SCAN+rVV10": -1.1, "optB88-vdW": -1.01, "BEEF-vdW": -0.86}, "work_function_of_the_clean_slab_eV": {"rev-vdW-DF2": 5.07, "r²SCAN+rVV10": 4.95, "optB88-vdW": 5.09, "BEEF-vdW": 4.99}, "tilt_of_each_tail_degrees": [25, 25], "thickness_Å": 16.5, "gauche_bonds_within_the_cell's_tails": 0, "each_molecule's_bonds_to_the_face_Å": ["O–Cu 1.97, O–Cu 2.04", "O–Cu 2.00, O–Cu 2.02"], "packings_relaxed_with_the_potential": 80, "DFT's_other_packings_above_it_eV_per_molecule": [0.04, 0.16]}, {"molecules_per_nm²": 4.55, "area_per_molecule_Å²": 22.0, "molecules_in_the_cell": 1, "k_points": "8×9", "energy_of_the_equation_per_molecule_eV": {"rev-vdW-DF2": -1.56, "r²SCAN+rVV10": -1.76, "optB88-vdW": -2.08, "BEEF-vdW": -1.22}, "energy_per_area_in_rev-vdW-DF2_eV_per_nm²": -7.1, "change_of_work_function_eV": {"rev-vdW-DF2": -1.07, "r²SCAN+rVV10": -1.12, "optB88-vdW": -0.98, "BEEF-vdW": -0.88}, "work_function_of_the_clean_slab_eV": {"rev-vdW-DF2": 5.06, "r²SCAN+rVV10": 4.94, "optB88-vdW": 5.06, "BEEF-vdW": 4.98}, "tilt_of_each_tail_degrees": [37], "thickness_Å": 15.1, "gauche_bonds_within_the_cell's_tails": 0, "each_molecule's_bonds_to_the_face_Å": ["O–Cu 1.98, O–Cu 2.02"], "packings_relaxed_with_the_potential": 79, "DFT's_other_packings_above_it_eV_per_molecule": [0.03, 0.04]}, {"molecules_per_nm²": 3.64, "area_per_molecule_Å²": 27.4, "molecules_in_the_cell": 1, "k_points": "7×10", "energy_of_the_equation_per_molecule_eV": {"rev-vdW-DF2": -1.52, "r²SCAN+rVV10": -1.74, "optB88-vdW": -2.01, "BEEF-vdW": -1.22}, "energy_per_area_in_rev-vdW-DF2_eV_per_nm²": -5.5, "change_of_work_function_eV": {"rev-vdW-DF2": -0.95, "r²SCAN+rVV10": -0.99, "optB88-vdW": -0.9, "BEEF-vdW": -0.79}, "work_function_of_the_clean_slab_eV": {"rev-vdW-DF2": 5.07, "r²SCAN+rVV10": 4.95, "optB88-vdW": 5.08, "BEEF-vdW": 4.99}, "tilt_of_each_tail_degrees": [49], "thickness_Å": 12.8, "gauche_bonds_within_the_cell's_tails": 0, "each_molecule's_bonds_to_the_face_Å": ["O–Cu 1.99, O–Cu 2.00"], "packings_relaxed_with_the_potential": 72, "DFT's_other_packings_above_it_eV_per_molecule": [0.03, 0.11]}], "between_the_densities": {"molecules_per_nm²_with_the_lowest_energy_per_molecule": {"rev-vdW-DF2": 4.55, "r²SCAN+rVV10": 5.21, "optB88-vdW": 4.55, "BEEF-vdW": 3.64}, "one_density_is_within_0.05_eV_of_the_lowest_in_every_method": true, "energy_of_each_added_molecule_eV": {"from 3.64 to 4.55 per nm²": {"rev-vdW-DF2": -1.7, "r²SCAN+rVV10": -1.8, "optB88-vdW": -2.4, "BEEF-vdW": -1.2}, "from 4.55 to 5.21 per nm²": {"rev-vdW-DF2": -1.5, "r²SCAN+rVV10": -1.9, "optB88-vdW": -2.0, "BEEF-vdW": -0.3}}, "note": "An added molecule's energy is a small difference between two layers, which magnifies their errors several times."}, "structure_of_one_layer": {"molecules_per_nm²": 4.55, "cell_Å": [[-2.518, 4.36, 0.0], [-3.776, -2.18, 0.0], [0.0, 0.0, 42.0]], "atoms_Å": ["Cu -2.52 1.45 1.00 held", "Cu -1.26 0.73 3.06 held", "Cu 0.02 0.03 5.14", "Cu -5.01 1.47 7.15", "Cu -1.26 -0.73 1.00 held", "Cu -2.52 2.91 3.06 held", "Cu -1.24 2.17 5.18", "Cu -3.74 -0.73 7.33", "Cu -3.78 -0.73 1.00 held", "Cu -2.52 -1.45 3.06 held", "Cu -3.75 2.19 5.12", "Cu -2.51 1.49 7.27", "Cu -5.04 1.45 1.00 held", "Cu -3.78 0.73 3.06 held", "Cu -2.52 0.02 5.15", "Cu -1.23 -0.71 7.13", "O -2.75 1.47 9.23", "C -2.99 0.38 9.85", "O -3.39 -0.70 9.31", "C -2.71 0.37 11.35", "C -2.94 1.72 12.02", "C -2.43 1.78 13.46", "C -2.70 3.12 14.13", "C -2.11 3.25 15.54", "C -2.41 4.59 16.19", "C -1.79 4.76 17.58", "C -2.10 6.10 18.23", "C -1.47 6.26 19.61", "C -1.78 7.60 20.28", "C -1.16 7.75 21.67", "C -1.46 9.09 22.33", "H -3.29 -0.43 11.82", "H -1.64 0.09 11.44", "H -2.45 2.51 11.42", "H -4.03 1.96 12.01", "H -1.34 1.58 13.46", "H -2.88 0.96 14.06", "H -3.79 3.30 14.17", "H -2.28 3.93 13.49", "H -2.50 2.43 16.18", "H -1.01 3.10 15.49", "H -3.51 4.73 16.27", "H -2.05 5.41 15.53", "H -0.69 4.63 17.50", "H -2.13 3.94 18.24", "H -1.76 6.92 17.57", "H -3.20 6.22 18.32", "H -0.37 6.15 19.53", "H -1.81 5.44 20.27", "H -1.43 8.43 19.63", "H -2.88 7.73 20.35", "H -1.52 6.92 22.32", "H -0.06 7.61 21.59", "H -0.98 9.17 23.32", "H -2.55 9.23 22.47", "H -1.10 9.93 21.71"]}, "run_times": ["rev-vdW-DF2 relaxation of a molecule in VASP, with the learned potential PET-MAD-S choosing the steps, 2 runs (41 atoms): 335 to 336 s each on 32 vCPUs (AMD EPYC).", "single points of a molecule in VASP, in rev-vdW-DF2, optB88-vdW, BEEF-vdW (41 atoms): 373 s on 32 vCPUs (AMD EPYC).", "single points of a molecule in VASP, in r²SCAN+rVV10 (41 atoms): 443 s on 32 vCPUs (AMD EPYC).", "rev-vdW-DF2 relaxation of a molecule in VASP, with the learned potential PET-MAD-S choosing the steps (2 atoms): 160 s on 8 vCPUs (AMD EPYC).", "single points of a molecule in VASP, in rev-vdW-DF2, optB88-vdW, BEEF-vdW (2 atoms): 206 s on 8 vCPUs (AMD EPYC).", "single points of a molecule in VASP, in r²SCAN+rVV10 (2 atoms): 183 s on 8 vCPUs (AMD EPYC).", "search over packings with the learned potential PET-MAD-S and D3 (108 atoms): 693 s on 32 vCPUs (AMD EPYC).", "rev-vdW-DF2 relaxation in VASP, with the learned potential PET-MAD-S choosing the steps, 9 runs (56 to 108 atoms): 2,022 to 11,244 s each on 32 vCPUs (AMD EPYC).", "rev-vdW-DF2 relaxation in VASP, with the learned potential PET-MAD-S choosing the steps, 7 runs (16 to 28 atoms): 631 to 1,345 s each on 16 vCPUs (AMD EPYC, Intel Xeon).", "single points in VASP, in rev-vdW-DF2, optB88-vdW, BEEF-vdW, 4 runs (56 to 108 atoms): 1,127 to 4,037 s each on 32 vCPUs (AMD EPYC).", "single points in VASP, in r²SCAN+rVV10, 6 runs (16 to 108 atoms): 890 to 6,332 s each on 32 vCPUs (AMD EPYC).", "single points in VASP, in rev-vdW-DF2, with spin, 3 runs (56 to 108 atoms): 680 to 1,418 s each on 32 vCPUs (AMD EPYC).", "single points in VASP, in rev-vdW-DF2, optB88-vdW, BEEF-vdW, 4 runs (16 to 28 atoms): 1,623 to 3,507 s each on 16 vCPUs (AMD EPYC, Intel Xeon).", "search over packings with the learned potential PET-MAD-S and D3, 2 runs (56 to 60 atoms): 293 to 311 s each on 16 vCPUs (AMD EPYC)."]}